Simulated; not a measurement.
{"series": "Core-level shifts of the host's atoms around native defects in wurtzite BeO", "what_changes": "the defect, its site and its charge", "about": "These values are gathered from the members' own records, and the series may have further members that aren't given here. A pair of members is compared in the methods that have both. The methods disagree on it if two put it in opposite orders, each by more than any stated margin, and it's otherwise too close to tell if one is within that margin. Signs are counted likewise. A percentage is null where the mean size is within the margin. Agreement between methods doesn't show that they're right.", "quantities": [{"quantity": "the O 1s shift of any O that is bonded to H, or else of the defect's own O, or else of the one whose bonds it changes most, or if our count of bonds finds none, of the one within 5.5 Å that has the largest initial-state shift, against its own site in the perfect crystal (or, if it's on none, the mean of the sites), in eV", "methods_and_checks": ["Each is a ΔSCF shift in VASP, with a whole core hole, on r²SCAN's structure in a cell of 224 sites, and is positive for a higher binding energy. A small v is a vacancy. This method missed its lab check: r²SCAN's shifts of hosts' atoms were a mean 56% off those measured for the same bonds at surfaces, at interfaces and in films, mostly too large at charged defects and too small at neutral ones, and its shifts of guests were 89% off. That of Si–H in silicon had the wrong sign, and no metal's line was checked."], "members": [{"member": "v_Be(-2)", "note": "The O is on or near a site of its own, 1.8 Å from the nearest part of the defect, and has 3 Be at 1.54 to 1.55 Å.", "r²SCAN": -2.77, "HSE06": -2.8, "PBEsol": -2.73}, {"member": "v_Be–v_O(-2)", "note": "The O is on or near a site of its own, 1.8 Å from the nearest part of the defect, and has 3 Be at 1.54 to 1.55 Å.", "r²SCAN": -2.77, "HSE06": -2.79, "PBEsol": -2.72}, {"member": "v_Be–v_O(0)", "note": "The O is on or near a site of its own, 1.8 Å from the nearest part of the defect, and has 3 Be at 1.54 to 1.56 Å.", "r²SCAN": -1.73, "HSE06": -1.75, "PBEsol": -1.7}, {"member": "v_O(+2)", "note": "The O is on or near a site of its own, 2.7 Å from the nearest part of the defect, and has 4 Be at 1.55 to 1.69 Å. It was chosen for its initial-state shift.", "r²SCAN": 1.51, "HSE06": 1.51, "PBEsol": 1.47}, {"member": "v_O(-2)", "note": "The O is on or near a site of its own, 2.9 Å from the nearest part of the defect, and has 3 Be at 1.54 to 1.60 Å.", "r²SCAN": -2.75, "HSE06": -2.78, "PBEsol": -2.67}, {"member": "v_O(0)", "note": "The O is on or near a site of its own, 2.7 Å from the nearest part of the defect, and has 4 Be at 1.64 to 1.66 Å. It was chosen for its initial-state shift.", "r²SCAN": -0.08, "HSE06": -0.07, "PBEsol": -0.07}, {"member": "v_O–v_O(+2)", "note": "The O is on or near a site of its own, 2.6 Å from the nearest part of the defect, and has 5 Be at 1.65 to 2.06 Å. It was chosen for its initial-state shift.", "r²SCAN": 1.19, "HSE06": 1.19, "PBEsol": 1.2}, {"member": "v_O–v_O(-2)", "note": "The O is on or near a site of its own, 2.9 Å from the nearest part of the defect, and has 3 Be at 1.55 Å.", "r²SCAN": -2.57, "HSE06": -2.6, "PBEsol": -2.52}, {"member": "v_O–v_O(0)", "note": "The O is on or near a site of its own, 2.7 Å from the nearest part of the defect, and has 4 Be at 1.64 to 1.66 Å. It was chosen for its initial-state shift.", "r²SCAN": -0.14, "HSE06": -0.13, "PBEsol": -0.13}], "agreement": {"margin": 0.1, "all methods": {"on_each_member's_sign": {"agree": 8, "disagree": 0, "too_close_to_tell": 1}, "on_each_pair's_order": {"agree": 32, "disagree": 0, "too_close_to_tell": 4}}, "HSE06 against r²SCAN": {"on_each_member's_sign": {"agree": 8, "disagree": 0, "too_close_to_tell": 1}, "on_each_pair's_order": {"agree": 32, "disagree": 0, "too_close_to_tell": 4}, "mean_difference": -0.0122, "mean_absolute_difference_as_percent_of_the_mean_size": 1.0, "mean_absolute_difference_in_changes_between_members_as_percent_of_their_mean_size": 1.0}, "PBEsol against r²SCAN": {"on_each_member's_sign": {"agree": 8, "disagree": 0, "too_close_to_tell": 1}, "on_each_pair's_order": {"agree": 32, "disagree": 0, "too_close_to_tell": 4}, "mean_difference": 0.0267, "mean_absolute_difference_as_percent_of_the_mean_size": 2.1, "mean_absolute_difference_in_changes_between_members_as_percent_of_their_mean_size": 1.9}}}, {"quantity": "the Be 1s shift of the defect's own Be, or else of the one whose bonds it changes most, or if our count of bonds finds none, of the one within 5.5 Å that has the largest initial-state shift, against its own site in the perfect crystal (or, if it's on none, the mean of the sites), in eV", "methods_and_checks": ["Each is a ΔSCF shift in VASP, with a whole core hole, on r²SCAN's structure in a cell of 224 sites, and is positive for a higher binding energy. A small v is a vacancy. This method missed its lab check: r²SCAN's shifts of hosts' atoms were a mean 56% off those measured for the same bonds at surfaces, at interfaces and in films, mostly too large at charged defects and too small at neutral ones, and its shifts of guests were 89% off. That of Si–H in silicon had the wrong sign, and no metal's line was checked. For Be 1s, r²SCAN's initial-state shifts are rough, and so are its screening parts. The whole shifts aren't affected."], "members": [{"member": "v_Be(-2)", "note": "The Be is on or near a site of its own, 2.6 Å from the nearest part of the defect, and has 4 O at 1.55 to 1.69 Å. It was chosen for its initial-state shift.", "r²SCAN": -1.59, "HSE06": -1.6, "PBEsol": -1.56}, {"member": "v_Be–v_O(-2)", "note": "The Be is on or near a site of its own, 1.5 Å from the nearest part of the defect, and has 3 O at 1.69 to 1.71 Å.", "r²SCAN": -2.05, "HSE06": -1.96, "PBEsol": -1.88}, {"member": "v_Be–v_O(0)", "note": "The Be is on or near a site of its own, 2.0 Å from the nearest part of the defect, and has 3 O at 1.54 to 1.56 Å. Another Be shifts the other way, by -0.71 eV in r²SCAN.", "r²SCAN": 0.89, "HSE06": 0.94, "PBEsol": 0.9}, {"member": "v_O(+2)", "note": "The Be is on or near a site of its own, 2.1 Å from the nearest part of the defect, and has 3 O at 1.54 to 1.55 Å.", "r²SCAN": 1.81, "HSE06": 1.85, "PBEsol": 1.81}, {"member": "v_O(-2)", "note": "The Be is on or near a site of its own, 1.2 Å from the nearest part of the defect, and has 3 O at 1.72 to 2.24 Å and 3 Be at 2.03 to 2.23 Å.", "r²SCAN": -2.98, "HSE06": -2.85, "PBEsol": -2.75}, {"member": "v_O(0)", "note": "The Be is on or near a site of its own, 1.6 Å from the nearest part of the defect, and has 3 O at 1.65 to 1.66 Å.", "r²SCAN": -0.56, "HSE06": -0.48, "PBEsol": -0.44}, {"member": "v_O–v_O(+2)", "note": "The Be is on or near a site of its own, 1.4 Å from the nearest part of the defect, and has 3 O at 1.59 to 2.06 Å and 1 Be at 2.25 Å.", "r²SCAN": 0.85, "HSE06": 0.96, "PBEsol": 1.02}, {"member": "v_O–v_O(-2)", "note": "The Be is on or near a site of its own, 1.2 Å from the nearest part of the defect, and has 2 O at 1.76 Å and 4 Be at 2.10 to 2.26 Å.", "r²SCAN": -3.81, "HSE06": -3.7, "PBEsol": -3.47}, {"member": "v_O–v_O(0)", "note": "The Be is on or near a site of its own, 1.6 Å from the nearest part of the defect, and has 2 O at 1.65 Å.", "r²SCAN": -1.09, "HSE06": -0.94, "PBEsol": -0.87}], "agreement": {"margin": 0.1, "all methods": {"on_each_member's_sign": {"agree": 9, "disagree": 0}, "on_each_pair's_order": {"agree": 35, "disagree": 0, "too_close_to_tell": 1}}, "HSE06 against r²SCAN": {"on_each_member's_sign": {"agree": 9, "disagree": 0}, "on_each_pair's_order": {"agree": 35, "disagree": 0, "too_close_to_tell": 1}, "mean_difference": 0.0833, "mean_absolute_difference_as_percent_of_the_mean_size": 4.9, "mean_absolute_difference_in_changes_between_members_as_percent_of_their_mean_size": 2.6}, "PBEsol against r²SCAN": {"on_each_member's_sign": {"agree": 9, "disagree": 0}, "on_each_pair's_order": {"agree": 35, "disagree": 0, "too_close_to_tell": 1}, "mean_difference": 0.143, "mean_absolute_difference_as_percent_of_the_mean_size": 8.3, "mean_absolute_difference_in_changes_between_members_as_percent_of_their_mean_size": 6.0}}}]}